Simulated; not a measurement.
{"formula": "RbSb2Te4", "space_group": "P-1", "property": "orbital make-up of the electronic states", "method": {"name": "r²SCAN+rVV10, with Löwdin's projections of the states", "program": "our DFT code", "known_error": "In our tests on 61 crystals, our DFT code and VASP agreed within 0.05 eV on a centre and 1 point on a share nine times in ten, but another choice of orbitals often changes a share by 10 to 60% of itself, and typically moves a centre by 0.1 eV, or by 0.3 for an early metal's d and 0.7 for a metal's p."}, "notes": ["Our DFT code projects the states on free atoms' orbitals, made orthogonal by Löwdin's method, and our own script averages over energy, so counts and shares are approximate.", "A shell's centre is the mean energy of the middle 80% of its filled states, over all its element's atoms, and its marks are the means around their 10% and 90% points. Its count includes its share of the bonds, so a formally empty shell has one too.", "Energies are from the valence-band top, and states are counted down to −17 eV. A shell may have gaps between its marks, so its centre is a mean and needn't be a level. Weight in a distant band can pull a mark far out, and the centre too.", "The shares of the highest filled and the lowest empty state are means over any states that are degenerate with them. Those within 0.3 eV can differ, since a flatter band nearby can outweigh that state.", "The rest of the states lies in shells that aren't named, such as most elements' outer s, or in no orbital, as between the atoms. Most metals' empty p shells aren't projected on, so their neighbours' counts and shares take in part of that weight.", "These states are calculated without spin–orbit coupling, which would split Rb 4p, Sb 5p and Te 5p.", "The remaining notes are on the crystal's structure and ground state.", "Without spin–orbit coupling, a narrow gap in r²SCAN+rVV10 of a compound of Sb, Te, Hg or Tl can be too wide as well as too narrow."], "values": {"filled_shells": {"Rb 4p": {"electrons_per_atom": 6.0, "centre_eV": -11.49, "lower_mark_eV": -11.7, "upper_mark_eV": -11.3}, "Sb 5s": {"electrons_per_atom": 1.9, "centre_eV": -8.95, "lower_mark_eV": -12.3, "upper_mark_eV": -2.9}, "Sb 5p": {"electrons_per_atom": 2.8, "centre_eV": null, "lower_mark_eV": null, "upper_mark_eV": -1.5}, "Te 5s": {"electrons_per_atom": 1.9, "centre_eV": -10.85, "lower_mark_eV": -12.5, "upper_mark_eV": -7.0}, "Te 5p": {"electrons_per_atom": 4.4, "centre_eV": -2.29, "lower_mark_eV": -5.2, "upper_mark_eV": -0.6}}, "shares_within_0.3_eV_of_the_valence_band_top_percent": {"Te 5p": 80, "Sb 5p": 9, "Sb 5s": 7, "Te 5s": 1, "the rest": 3}, "shares_within_0.3_eV_of_the_conduction_band_bottom_percent": {"Te 5p": 53, "Sb 5p": 32, "Sb 5s": 5, "Te 5s": 4, "the rest": 7}, "shares_of_the_highest_filled_state_percent": {"Te 5p": 79, "Sb 5p": 10, "Sb 5s": 8, "the rest": 3}, "shares_of_the_lowest_empty_state_percent": {"Te 5p": 54, "Sb 5p": 29, "Sb 5s": 5, "Te 5s": 4, "the rest": 7}}, "structure": {"cell": {"a": 6.89, "b": 7.511, "c": 10.242, "alpha": 80.34, "beta": 84.56, "gamma": 73.98}, "sites": [["Rb", "2i", 0.1685, 0.1902, 0.0561], ["Sb", "2i", 0.1579, 0.194, 0.5315], ["Sb", "2i", 0.4524, 0.6041, 0.6582], ["Te", "2i", 0.0882, 0.4959, 0.709], ["Te", "2i", 0.2226, 0.8597, 0.3773], ["Te", "2i", 0.3386, 0.9409, 0.7662], ["Te", "2i", 0.3871, 0.6137, 0.092]], "relaxed_in": "r²SCAN+rVV10", "starting_structure": "a guess, made by putting other elements into another crystal's structure, and relaxing or resizing it with learned potentials"}, "ground_state": {"method": "r²SCAN+rVV10", "program": "our DFT code", "energy_above_hull_meV_per_atom": 0, "magnetic_order": "none"}, "notes_on_the_results": {"notes": ["Part of Sb 5p lies far down, among the s bands, which pull its lower mark down to −8.9 eV, and can pull its centre too, which comes out at −3.59 eV, so neither is given as a value.", "The highest energy at which Rb 4p holds most of the states is −11.34 eV, with no empty range between that and the next filled states."]}, "run_times": {"this_property": ["Our DFT code, r²SCAN+rVV10 single point with density of states (14 atoms, 60 k-points, 432-point k-mesh for the density of states): 4.1 min on 16 vCPUs (Intel Xeon)."]}}